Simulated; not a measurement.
{"property": "how strain changes a point defect's energies", "host": "bixbyite In2O3", "formula": "In2O3", "defect": "P on a site of In", "symbol": "P_In", "method": "Plane-wave PAW DFT, in a supercell of 160 sites with one k-point away from Γ, Gaussian smearing of 0.01 eV and no symmetry, at 0 K and without vibrations, dispersion or spin–orbit coupling. Each charge starts from its own lowest site, structure and spin, which a search of many sites, rebonded shapes and random moves had found in r²SCAN and HSE06, without strain. HSE06 relaxed the atoms to 0.005 eV/Å without strain, and to 0.01 at each strain of the series. DD-r²SCAN and r²SCAN each moved the atoms again, without strain. Each method has its own lattice and elastic constants, and its cutoff's middle is 510 eV in HSE06, 570 eV in DD-r²SCAN and 570 eV in r²SCAN. DD-r²SCAN is a dielectric-dependent global hybrid on r²SCAN, whose 23.2% of exact exchange is the inverse of r²SCAN's optical permittivity. Each relaxed cell was searched for lower electronic states. A strained one starts from the unstrained structure and magnetic order, so another form may come lower under strain. Dipoles come from the stress less the perfect supercell's, averaged over the defect's own symmetry. Charged formation energies have Kumagai and Oba's correction, with r²SCAN's static permittivity and its slope in the strain. Their dipoles take the band edge's own slope, in place of the program's estimated offset.", "known_error": "Against measurements, and as a share of their mean size, HSE06 missed the volumes of 12 dopants in Si, Ge, GaAs and diamond by 20% on average, the pressure shifts of 16 levels in Si, Ge, GaAs and InP by 19%, and the traceless dipoles of 6 defects in Si and diamond by 26%, with every clear sign right. Most of those levels' shifts are largely the band's own. No other host was checked, and so no oxide or nitride.", "definitions": "Strain and stress are positive in tension. The conventional cell's a lies along x and its b in the plane of x and y, and tensors are listed as xx, yy, zz, yz, xz and xy. The elastic dipole is minus the formation energy's slope in the strain, with the atoms' chemical potentials fixed. The relaxation volume is that energy's slope in the pressure, where 1 Å³ is 6.24 meV/GPa. It's the crystal's change of volume at a fixed number of sites. An atom's listed neighbours are only its nearest, and may leave out bonds that are over about a tenth longer. A charged defect's values depend on where its electrons go, and have the Fermi level tied to the valence band's top unless they name the conduction band. Where a strain splits either edge, dipoles and slopes take its mean, while the series takes the highest valence state and the lowest conduction one. Under biaxial strain the crystal is a film on the named plane with a free face, and under uniaxial stress a bar along the named direction with free sides, both by linear elasticity. Slopes are for the printed orientation under each equivalent plane or direction. The series takes at each sign the one that lowers the energy most, as if the defect could turn. The values hold only for the printed form and its copies under the host's symmetry. Any form on an unlike site or along an unlike bond wasn't strained, though it can lie close in energy and have slopes of the other sign.", "notes": [], "host_crystal": {"space_group": "Ia-3", "a_b_c_Å": {"HSE06": [10.139, 10.139, 10.139], "DD-r²SCAN": [10.079, 10.079, 10.079], "r²SCAN": [10.157, 10.157, 10.157]}, "volume_per_atom_Å3": {"HSE06": 13.03, "DD-r²SCAN": 12.8, "r²SCAN": 13.1}, "bulk_modulus_GPa": {"HSE06": 171, "DD-r²SCAN": 186, "r²SCAN": 169}, "elastic_constants_in_HSE06_GPa": {"C11": 260, "C12": 127, "C44": 67}, "band_gap_eV": {"HSE06": 2.64, "DD-r²SCAN": 3.67, "r²SCAN": 1.67}, "gap_under_pressure_meV_per_GPa": {"HSE06": 37.1, "DD-r²SCAN": 35.6, "r²SCAN": 33.7}, "dipole_to_add_per_unit_charge_for_the_conduction_band_in_HSE06_eV": [6.3, 6.3, 6.3, 0.0, 0.0, 0.0]}, "states": [{"charge": 2, "net_spin_μB": 0, "structure_in_HSE06": {"point_group_within_0.1_Å": "2", "in_words": "One P has 4 O at 1.54 to 1.58 Å, and lies 0.44 Å from a site of In, which in the perfect crystal has 6 neighbours at a mean 2.19 Å. The host's other largest moves are O by 0.85 Å, O by 0.85 Å, O by 0.38 Å and O by 0.38 Å.", "nearest_atoms_Å": ["P 0.00 0.00 0.00", "O -0.93 0.77 0.96", "O 0.93 0.77 -0.96", "O -0.86 -0.97 -0.91", "O 0.86 -0.97 0.91", "O -1.66 1.80 -1.45", "O 1.66 1.80 1.45"]}, "Bader_charges_and_volumes_in_HSE06": "P +3.84 e and 2.8 Å³; the perfect host's In +1.97 e and 12.1 Å³; the perfect host's O -1.32 e and 13.6 Å³", "elastic_dipole_eV": {"HSE06": [-1.3, -6.0, -0.6, 0.0, 3.9, 0.0], "DD-r²SCAN": [-2.0, -7.0, -1.3, 0.0, 4.1, 0.0], "r²SCAN": [-1.6, -6.2, -1.0, 0.0, 3.9, 0.0]}, "relaxation_volume_Å3": {"HSE06": -2.5, "DD-r²SCAN": -3.0, "r²SCAN": -2.8}, "relaxation_volume_with_the_Fermi_level_at_the_conduction_band_Å3": {"HSE06": 9.4, "DD-r²SCAN": 8.4, "r²SCAN": 8.0}, "slopes_of_the_formation_energy": {"meV_per_%_of_biaxial_strain": {"(0 0 1)": {"HSE06": 67, "DD-r²SCAN": 76, "r²SCAN": 67}, "(0 1 0)": {"HSE06": -40, "DD-r²SCAN": -37, "r²SCAN": -36}, "(1 0 0)": {"HSE06": 54, "DD-r²SCAN": 63, "r²SCAN": 56}}, "meV_per_%_of_strain_under_uniaxial_stress": {"[1 1 0], [1 -1 0]": {"HSE06": 22, "DD-r²SCAN": 26, "r²SCAN": 23}, "[1 0 -1]": {"HSE06": 38, "DD-r²SCAN": 41, "r²SCAN": 39}, "[1 0 1]": {"HSE06": -65, "DD-r²SCAN": -67, "r²SCAN": -64}, "[0 1 -1], [0 1 1]": {"HSE06": 18, "DD-r²SCAN": 22, "r²SCAN": 19}}}}], "agreement_of_the_methods": "Each of the defect's volumes and slopes has 3 methods. Of the 9 that aren't close to zero, they agree on every sign, and their range is a median 14% of the largest size.", "series_in_HSE06": {"hydrostatic_pressure": {"volume_change_%": [-1.5, 0.0, 1.5], "pressure_GPa": [2.66, 0.0, -2.47], "band_gap_eV": [2.734, 2.637, 2.543], "charge_+2": {"change_in_formation_energy_meV": [-42, 0, 28], "the_same_at_the_conduction_band_meV": [151, 0, -161], "mean_distance_from_P_to_its_4_nearest_O_Å": [1.561, 1.563, 1.564]}}, "biaxial_strain_on_(0 0 1)_unless_another_is_named": {"strain_%": [-2.0, -1.0, 0.0, 1.0, 2.0], "stress_GPa": [-5.54, -2.7, 0.0, 2.56, 4.99], "volume_change_per_unit_strain": 1.02, "band_gap_eV": [2.72, 2.685, 2.637, 2.558, 2.467], "rise_of_the_valence_top_beyond_its_mean_slope_meV": [38, 15, 0, 13, 33], "charge_+2": {"plane": ["(0 0 1)", "(0 0 1)", null, "(0 1 0)", "(0 1 0)"], "change_in_formation_energy_meV": [-118, -50, 0, -33, -78], "the_same_at_the_conduction_band_meV": [47, 45, 0, -192, -419], "mean_distance_from_P_to_its_4_nearest_O_Å": [1.559, 1.561, 1.563, 1.563, 1.563]}}, "uniaxial_stress_along_[1 1 0]_unless_another_is_named": {"strain_%": [-1.0, 0.0, 1.0], "stress_GPa": [-1.81, 0.0, 1.74], "volume_change_per_unit_strain": 0.35, "band_gap_eV": [2.654, 2.637, 2.612], "rise_of_the_valence_top_beyond_its_mean_slope_meV": [5, 0, 3], "charge_+2": {"direction": ["[1 0 -1]", null, "[1 0 1]"], "change_in_formation_energy_meV": [-36, 0, -68], "the_same_at_the_conduction_band_meV": [-3, 0, -119], "mean_distance_from_P_to_its_4_nearest_O_Å": [1.562, 1.563, 1.563]}}}, "run_times": ["HSE06 relaxation and search for lower states of the perfect supercell, in the DFT code (160 atoms): 33 s on one H200.", "HSE06 relaxation and search for lower states, in the DFT code (160 atoms): 35 s on one H100.", "HSE06 relaxations and searches for lower states under strain of the perfect supercell, in the DFT code (160 atoms): 53 s on one H100.", "HSE06 relaxations and searches for lower states under strain of the perfect supercell, in the DFT code, 4 runs (160 atoms): 63 to 116 s each on one H200.", "HSE06 relaxations and searches for lower states under strain, in the DFT code (160 atoms): 226 s on one H100.", "DD-r²SCAN relaxation and search for lower states of the perfect supercell, in the DFT code (160 atoms): 50 s on one H100.", "DD-r²SCAN relaxation and search for lower states, in the DFT code (160 atoms): 49 s on one H100.", "r²SCAN relaxation and search for lower states of the perfect supercell, in the DFT code (160 atoms): 91 s on 16 vCPUs (AMD EPYC).", "r²SCAN relaxation and search for lower states, in the DFT code (160 atoms): 134 s on 16 vCPUs (AMD EPYC)."]}